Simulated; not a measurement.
{"formula": "CaZrSe3", "space_group": "P6_3/mmc", "property": "Bader charges", "method": {"name": "r²SCAN+rVV10, with Bader's analysis of the density", "program": "our DFT code", "known_error": "In our tests on over 100 crystals, our DFT code's and VASP's mean charges of an element differed by 0.01 e in the median, and by about 0.3 e at most, in perchlorates, where our DFT code's match a calculation with all the electrons."}, "notes": ["A Bader charge is not an oxidation state: in a salt it's usually smaller, and in an alloy it also counts how the atoms share the space.", "Our own script averages the atoms' charges, and gives any maximum of the density on a bond between two like atoms of a non-metal or metalloid to those atoms.", "Electrons between the atoms, as in an electride, count as an atom's unless the density has a maximum there."], "caution": "The crystal's structure or ground state is in some doubt; see the notes after the results.", "values": {"mean_charges_e": {"Ca": 1.64, "Zr": 1.95, "Se": -1.2}, "mean_basin_volumes_Å3": {"Ca": 17.5, "Zr": 12.8, "Se": 34.1}}, "structure": {"cell": {"a": 6.955, "c": 6.34}, "sites": [["Ca", "2c", "1/3", "2/3", 0.25], ["Zr", "2a", 0, 0, 0], ["Se", "6h", 0.8226, 0.6452, 0.25]], "relaxed_in": "r²SCAN+rVV10", "starting_structure": "a guess, made by putting other elements into a known structure and scaling its cell"}, "ground_state": {"method": "r²SCAN+rVV10", "program": "our DFT code", "energy_above_hull_meV_per_atom": 367, "magnetic_order": "none"}, "notes_on_the_results": {"notes": ["The remaining notes are on the crystal's structure and ground state.", "The ground state's bands, in r²SCAN+rVV10, touch or overlap only slightly, and that functional can close a real gap."]}, "run_times": {"this_property": ["Our DFT code, r²SCAN+rVV10 single point with Bader charges (10 atoms, 392 k-points): 35 s on 4 vCPUs (AMD EPYC)."]}}